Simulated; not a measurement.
{"series": "Pairs of an interstitial H with a defect on a site of N in β-Si3N4, at the charge +2", "what_changes": "the partner", "about": "These values are gathered from the members' own records, and the series may have further members that aren't given here. A pair of members is compared in the methods that have both. The methods disagree on it if two put it in opposite orders, each by more than any stated margin, and it's otherwise too close to tell if one is within that margin. Signs are counted likewise. A percentage is null where the mean size is within the margin. Agreement between methods doesn't show that they're right.", "quantities": [{"quantity": "the relaxation volume with the Fermi level tied to the conduction band's edge, in Å³", "methods_and_checks": ["Plane-wave PAW DFT, from supercells' stresses, with each method on its own lattice. Against measurements, and as a share of their mean size, HSE06 missed the volumes of 12 dopants in Si, Ge, GaAs and diamond by 20% on average, the pressure shifts of 16 levels in Si, Ge, GaAs and InP by 19%, and the traceless dipoles of 6 defects in Si and diamond by 26%, with every clear sign right. Most of those levels' shifts are largely the band's own. No other host was checked, and so no oxide or nitride."], "members": [{"member": "C on a site of N", "note": "In the search this pair lay above its separated parts at every Fermi level, so it isn't bound, and would last only while they can't move.", "HSE06": 8.6, "DD-r²SCAN": 8.6, "r²SCAN": 9.1}, {"member": "Si on a site of N", "note": "In the search this pair lay above its separated parts at every Fermi level, so it isn't bound, and would last only while they can't move.", "HSE06": 22.5, "DD-r²SCAN": 22.4, "r²SCAN": 22.9}, {"member": "a vacancy of N", "HSE06": 7.6, "DD-r²SCAN": 7.5, "r²SCAN": 7.8}], "agreement": {"margin": 0.7, "all methods": {"on_each_member's_sign": {"agree": 3, "disagree": 0}, "on_each_pair's_order": {"agree": 3, "disagree": 0}}, "DD-r²SCAN against HSE06": {"on_each_member's_sign": {"agree": 3, "disagree": 0}, "on_each_pair's_order": {"agree": 3, "disagree": 0}, "mean_difference": -0.0667, "mean_absolute_difference_as_percent_of_the_mean_size": 0.5, "mean_absolute_difference_in_changes_between_members_as_percent_of_their_mean_size": 0.7}, "r²SCAN against HSE06": {"on_each_member's_sign": {"agree": 3, "disagree": 0}, "on_each_pair's_order": {"agree": 3, "disagree": 0}, "mean_difference": 0.367, "mean_absolute_difference_as_percent_of_the_mean_size": 2.8, "mean_absolute_difference_in_changes_between_members_as_percent_of_their_mean_size": 2.0}}}]}